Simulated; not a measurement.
{"material": "I4/mcm Pt₃Ge(101) on R-3m YOF(0001)", "family": "metals on semiconductors and insulators", "design": {"substrate": "YOF", "film": "Pt3Ge", "fit": 1}, "method": "One abrupt interface between two stoichiometric slabs in vacuum, at 0 K, with the film strained to the substrate. Indices are on the axes of each space group's standard setting. Each crystal was relaxed beforehand in r²SCAN+rVV10 in VASP. The learned potential PET-MAD ranked its faces and endings, and with D3 chose the arrangement, and but for magnetic metals and some other magnets set the film's thinning and inner displacements and each slab's far face, which DFT holds as they are. r²SCAN+rVV10 in our DFT code (PAW, 480 eV, dipole correction) relaxed up to 6 Å on each side of the interface, and the same atoms of each slab alone, for up to three pairs of endings. The values are those of the pair with the highest work of separation less the cost of its two cuts, which is the potential's less what the bare slabs gain in DFT. Band edges are those of the unstrained bulk crystals in HSE06, plus any spin–orbit shift from r²SCAN in VASP, lined up by the atoms' potentials in each slab's middle, and followed to the interface along any field there.", "check_against_measurements": {"summary": "The barriers were compared with published measurements on 249 pairs, whatever face was measured and with a pair's two barriers related by its measured gap, and were 0.45 eV off for electrons and 0.53 for holes (root mean square), with the largest misses on wide gaps. Their differences between two substrates under one metal beat predicting none, though for electrons only narrowly without the gaps of over 5 eV, but those between two metals on one substrate didn't: they were 0.44 eV off against 0.38, though 70% of those measured at 0.2 eV or more had the right sign. The works were compared with those of 62 pairs, mostly from liquid drops on ceramics or glass and then raised by 28% (the median by which the solid metals' calculated surface energies exceed their liquids' measured surface tensions), and were 0.76 J/m² too high on average, most of all on nitrides, SiC and diamond, and their differences were worse than predicting none (1.04 against 0.54 J/m²). The dipole is unchecked. Where two metals' barriers were calculated to differ by 0.65 eV or more, the measured difference was typically a third of that, so a ranking of metals is the calculation's, and may not hold in real contacts. The 25 electron barriers that were calculated at 0.6 eV or less, with 1.5 eV or more for holes, were 0.5 eV too low on average. About a fifth of the library was added after this comparison: most of its magnets, ordered alloys and semimetals, every crystal of over 24 atoms, and those with Pr, Nd or a noble gas. Eleven electron barriers with those metals, seven of them Cr's, were then 0.77 eV off, or 0.43 without Cr on BN, which was 2.2 eV too low. Three more were stopped unfinished.", "properties": {"electron barrier": {"bar": "missed, with an error in a change of substrate of 0.63 eV, against a bar of 0.40 and 1.31 for predicting no change", "least_change_taken_as_resolved": "0.65 eV"}, "hole barrier": {"bar": "missed, with an error in a change of substrate of 0.80 eV, against a bar of 0.40 and 1.71 for predicting no change", "least_change_taken_as_resolved": "0.8 eV"}}, "failed": {"a barrier's change between two metals on one substrate": "an error of 0.44 eV, against a bar of 0.40 and 0.38 for predicting no change", "work of separation": "an error in a change of 1.04 J/m², against a bar of 0.45 and 0.54 for predicting no change"}}, "known_limit": "Against measurements of liquid metals on crystals with a gap, this method's works of separation did worse than predicting no change. They are those of ideal, clean faces, and can be many times the measured ones, above all on diamond, SiC and nitrides. Our DFT code often warns that a k-mesh, which is shifted off Γ, lacks the crystal's symmetry. For 107 bulk crystals with that warning, the HSE06 gaps were within 0.1 eV of VASP's. Its effect on the slabs is untested.", "warnings": ["Nothing tests how far the two crystals would react in time, or whether this interface could be grown. Other faces, endings or oxygen contents can give very different values."], "caution": "Some of these results are doubtful; see the notes after them.", "substrate": {"formula": "YOF", "space_group": "R-3m", "lattice_lengths_A": [3.786, 3.786, 18.832], "face": "(0001)", "cells_in_the_ending": 1, "outer_planes_before_relaxing": "F, Y at 1.0 Å, O at 1.6 Å", "on_the_relaxed_bare_face": "each element's outermost atom lies at a depth of 0.0 Å for F, 1.1 Å for Y and 1.6 Å for O", "hse06_gap_eV": 6.66, "r2scan_rvv10_gap_without_spin_orbit_coupling_eV": 5.47, "spin_orbit_coupling_included": true, "bare_ionisation_energy_eV": 7.53, "bare_electron_affinity_eV": 0.87}, "film": {"formula": "Pt3Ge", "space_group": "I4/mcm", "lattice_lengths_A": [5.519, 5.519, 7.98], "face": "(101)", "cells_in_the_ending": 1, "outer_planes_before_relaxing": "Pt₂Ge, Pt at 0.5 Å, Pt₂Ge at 2.4 Å, Pt at 2.8 Å", "on_the_relaxed_bare_face": "each element's outermost atom lies at a depth of 0.0 Å for Ge and 0.0 Å for Pt", "note": "The lattice lengths are the unstrained crystal's, and the bare levels the strained film's.", "bare_work_function_eV": 5.22}, "fit": "3 cells of Pt₃Ge(101) on 7 of YOF(0001), with [13-1] along [41-50], in 86.9 Å² and 198 atoms; the film is strained by +4.8% and +3.2% in the plane and −4.7% along its normal", "values": {"electron_barrier_eV": 3.55, "hole_barrier_eV": 3.11, "work_of_separation_J_per_m2": 0.49, "shortest_distance_across_A": 2.14, "interface_dipole_eV": 0.79}, "standard_errors": {}, "definitions": {"electron_barrier_eV": "The substrate's conduction edge less the Fermi level.", "hole_barrier_eV": "The Fermi level less the substrate's valence edge.", "work_of_separation_J_per_m2": "The energy to part the interface into two relaxed slabs, with the film still strained.", "shortest_distance_across_A": "The shortest distance between an atom of the substrate and one of the film.", "interface_dipole_eV": "How far joining raises the film's levels against the substrate's, from where a common vacuum level puts them."}, "search": ["the learned potential PET-MAD, with D3's dispersion, relaxed 32 placings, and has a work of separation of 0.54 J/m² for this one", "YOF ends, before relaxing and in one cell of its face, in F, Y at 1.0 Å, O at 1.6 Å", "Pt₃Ge ends, before relaxing and in one cell of its face, in Pt₂Ge, Pt at 0.5 Å, Pt₂Ge at 2.4 Å, Pt at 2.8 Å"], "other_endings": [], "bonding": "shortest distance across 2.14 Å (Ge–F, the film's atom first); contacts within 1.17 times their covalent radii and 0.7 Å of both atoms' shortest: Pt–Y 1.2 per nm² at 3.73 Å", "structure": {"cell_A": [[-1.893, 9.836, 0.0], [-7.572, -6.558, 0.0], [0.0, 0.0, 44.8]], "symbols": "F Y O O Y F F Y O O Y F F Y O O Y F F Y O O Y F F Y O O Y F F Y O O Y F F Y O O Y F F Y O O Y F F Y O O Y F F Y O O Y F F Y O O Y F F Y O O Y F F Y O O Y F F Y O O Y F F Y O O Y F F Y O O Y F F Y O O Y F F Y O O Y F F Y O O Y F F Y O O Y F F Y O O Y F Pt Pt Ge Pt Pt Pt Ge Pt Pt Pt Ge Pt Pt Pt Ge Pt Pt Pt Ge Pt Pt Pt Ge Pt Pt Pt Ge Pt Pt Pt Ge Pt Pt Pt Ge Pt Pt Pt Ge Pt Pt Pt Ge Pt Pt Pt Ge Pt Pt Pt Ge Pt Pt Pt Ge Pt Pt Pt Ge Pt Pt Pt Ge Pt Pt Pt Ge Pt Pt Pt Ge Pt", "substrate_atoms": 126, "positions_from_the_learned_potential_A": [[-3.78, -2.18, 6.91], [-5.68, -1.09, 7.97], [-5.68, -3.28, 8.54], [-5.68, -1.09, 10.23], [-7.57, 0.0, 10.79], [-3.79, -2.19, 11.85], [-3.79, -0.0, 13.2], [-3.79, -2.19, 14.25], [-5.68, -1.09, 14.81], [-3.79, -2.19, 16.52], [-5.68, -1.09, 17.08], [-5.68, -3.28, 18.13], [-5.68, -1.1, 19.52], [-7.58, 0.02, 20.53], [-3.8, -2.21, 21.14], [-3.78, -0.02, 22.81], [-3.82, -2.21, 23.39], [-5.69, -1.09, 24.36], [-5.68, 1.1, 6.91], [-7.57, 2.19, 7.97], [-7.57, 0.0, 8.54], [-7.57, 2.19, 10.23], [-0.0, 0.0, 10.79], [-5.68, 1.09, 11.85], [-5.68, 3.28, 13.2], [-5.68, 1.09, 14.25], [-7.57, 2.19, 14.81], [-5.68, 1.09, 16.52], [-7.57, 2.19, 17.08], [-7.57, 0.0, 18.13], [-7.57, 2.19, 19.52], [-0.0, 0.01, 20.56], [-5.67, 1.09, 21.1], [-5.65, 3.27, 22.78], [-5.67, 1.09, 23.33], [-7.53, 2.18, 24.35], [-1.89, 1.1, 6.91], [-3.79, 2.19, 7.97], [-3.78, 0.0, 8.54], [-3.79, 2.19, 10.23], [-5.68, 3.28, 10.79], [-1.89, 1.09, 11.85], [-1.89, 3.28, 13.2], [-1.89, 1.09, 14.25], [-3.79, 2.19, 14.81], [-1.89, 1.09, 16.52], [-3.79, 2.19, 17.08], [-3.79, 0.0, 18.13], [-3.78, 2.2, 19.52], [-5.66, 3.28, 20.53], [-1.91, 1.09, 21.11], [-1.87, 3.26, 22.82], [-1.94, 1.09, 23.37], [-3.79, 2.17, 24.42], [-3.78, 4.38, 6.91], [-5.68, 5.46, 7.97], [-5.68, 3.28, 8.54], [-5.68, 5.47, 10.23], [-5.68, -3.28, 10.79], [-3.79, 4.37, 11.85], [-3.79, 6.56, 13.2], [-3.79, 4.37, 14.25], [-5.68, 5.46, 14.81], [-3.79, 4.37, 16.52], [-5.68, 5.46, 17.08], [-5.68, 3.28, 18.13], [-5.67, 5.46, 19.52], [-5.69, -3.28, 20.55], [-3.77, 4.39, 21.13], [-3.78, 6.58, 22.85], [-3.77, 4.37, 23.39], [-5.7, 5.45, 24.33], [-7.57, 4.38, 6.91], [-7.57, -4.37, 7.97], [-9.46, 3.28, 8.54], [-7.57, -4.37, 10.23], [-1.89, 3.28, 10.79], [-7.57, 4.37, 11.85], [-5.68, -3.28, 13.2], [-7.57, 4.37, 14.25], [-7.57, -4.37, 14.81], [-7.57, 4.37, 16.52], [-7.57, -4.37, 17.08], [-9.47, 3.28, 18.13], [-7.57, -4.37, 19.53], [-1.89, 3.28, 20.55], [-7.56, 4.36, 21.12], [-5.73, -3.3, 22.82], [-7.52, 4.35, 23.35], [-7.63, -4.28, 24.63], [-7.57, -2.18, 6.91], [-1.89, 5.46, 7.97], [-1.89, 3.28, 8.54], [-1.89, 5.47, 10.23], [-3.79, 6.56, 10.79], [-7.57, -2.19, 11.85], [-7.57, -0.0, 13.2], [-7.57, -2.19, 14.25], [-1.89, 5.46, 14.81], [-7.57, -2.19, 16.52], [-1.89, 5.46, 17.08], [-1.89, 3.28, 18.13], [-1.9, 5.48, 19.52], [-3.79, 6.57, 20.57], [-7.58, -2.17, 21.1], [-7.58, 0.02, 22.79], [-7.58, -2.14, 23.35], [-1.87, 5.45, 24.4], [-1.89, 7.65, 6.91], [-1.89, -1.09, 7.97], [-3.78, 6.56, 8.54], [-1.89, -1.09, 10.23], [-3.79, 0.0, 10.79], [-1.89, 7.65, 11.85], [-1.89, 9.84, 13.2], [-1.89, 7.65, 14.25], [-1.89, -1.09, 14.81], [-1.89, 7.65, 16.52], [-1.89, -1.09, 17.08], [-3.79, 6.56, 18.13], [-1.9, -1.1, 19.53], [-3.78, -0.02, 20.54], [-1.9, 7.68, 21.14], [-7.58, -6.51, 22.85], [-1.88, 7.67, 23.39], [-1.87, -1.07, 24.47], [-1.74, 2.27, 37.82], [-6.52, -3.25, 37.55], [-6.81, 4.58, 37.89], [-7.23, -6.07, 37.37], [-6.63, 3.09, 35.94], [-1.51, 1.19, 35.37], [-8.9, 1.97, 35.67], [-6.34, -4.61, 35.1], [-4.82, 3.38, 33.79], [-7.8, 3.14, 33.36], [-0.46, 2.31, 33.35], [-6.6, 5.74, 32.98], [-0.32, 0.64, 31.57], [-6.79, -3.32, 31.22], [-6.44, 4.01, 31.21], [-2.2, 3.01, 30.7], [-6.24, -5.34, 29.45], [-1.66, 0.83, 29.12], [-1.77, 8.93, 28.81], [-7.93, -3.31, 28.45], [-5.34, -3.95, 27.19], [-7.78, 3.09, 26.96], [-7.57, -4.87, 26.6], [-5.08, 4.23, 26.74], [-5.53, 6.64, 37.82], [-2.73, 7.68, 37.55], [-1.13, 5.67, 37.89], [-3.45, 4.86, 37.37], [-0.95, 4.19, 35.94], [-5.29, 5.56, 35.37], [-3.22, 3.07, 35.67], [-2.55, 6.32, 35.1], [-6.71, -2.08, 33.79], [-2.12, 4.23, 33.36], [-4.25, 6.69, 33.35], [-8.5, 0.28, 32.98], [-4.1, 5.01, 31.57], [-2.97, 7.59, 31.32], [-8.38, -1.43, 31.21], [-4.15, -2.45, 30.76], [-2.47, 5.59, 29.47], [-5.36, 5.25, 29.22], [-3.53, 3.34, 28.62], [-4.03, 7.79, 28.84], [-1.65, 7.13, 27.19], [-2.26, 4.49, 26.91], [-4.16, 6.5, 26.73], [-7.01, -1.26, 26.77], [-7.42, 1.17, 37.82], [-4.62, 2.21, 37.55], [-3.03, 0.21, 37.89], [-5.34, -0.61, 37.37], [-2.84, -1.28, 35.94], [-7.19, 0.1, 35.37], [-5.11, -2.4, 35.67], [-4.45, 0.85, 35.1], [-2.93, 8.85, 33.79], [-4.02, -1.24, 33.36], [-6.14, 1.22, 33.35], [-2.82, 1.37, 32.98], [-5.99, -0.46, 31.57], [-4.83, 2.11, 31.32], [-2.69, -0.35, 31.2], [-7.92, 1.94, 30.78], [-4.39, 0.08, 29.43], [-7.32, -0.16, 29.2], [-5.67, -2.09, 28.82], [-5.88, 2.39, 28.84], [-3.79, 1.35, 27.12], [-4.03, -1.51, 26.98], [-6.29, 1.03, 26.83], [-1.53, -0.16, 26.65]], "relaxed_positions_A": [[-3.78, -2.18, 6.91], [-5.68, -1.09, 7.97], [-5.68, -3.28, 8.54], [-5.68, -1.09, 10.23], [-7.57, 0.0, 10.79], [-3.79, -2.19, 11.85], [-3.79, 0.0, 13.2], [-3.79, -2.19, 14.25], [-5.68, -1.09, 14.81], [-3.79, -2.19, 16.52], [-5.68, -1.09, 17.08], [-5.68, -3.28, 18.13], [-5.67, -1.1, 19.48], [-7.57, 0.01, 20.52], [-3.8, -2.2, 21.11], [-3.77, -0.03, 22.78], [-3.81, -2.2, 23.36], [-5.7, -1.08, 24.3], [-5.68, 1.1, 6.91], [-7.57, 2.19, 7.97], [-7.57, 0.0, 8.54], [-7.57, 2.19, 10.23], [-0.0, 0.0, 10.79], [-5.68, 1.09, 11.85], [-5.68, 3.28, 13.2], [-5.68, 1.09, 14.25], [-7.57, 2.19, 14.81], [-5.68, 1.09, 16.52], [-7.57, 2.19, 17.08], [-7.57, 0.0, 18.13], [-7.57, 2.19, 19.48], [-0.0, 0.01, 20.54], [-5.67, 1.09, 21.08], [-5.66, 3.28, 22.76], [-5.66, 1.09, 23.32], [-7.54, 2.17, 24.3], [-1.89, 1.1, 6.91], [-3.79, 2.19, 7.97], [-3.78, 0.0, 8.54], [-3.79, 2.19, 10.23], [-5.68, 3.28, 10.79], [-1.89, 1.09, 11.85], [-1.89, 3.28, 13.2], [-1.89, 1.09, 14.25], [-3.79, 2.19, 14.81], [-1.89, 1.09, 16.52], [-3.79, 2.19, 17.08], [-3.79, 0.0, 18.13], [-3.78, 2.19, 19.48], [-5.66, 3.28, 20.52], [-1.9, 1.09, 21.09], [-1.86, 3.27, 22.79], [-1.93, 1.09, 23.36], [-3.78, 2.18, 24.31], [-3.78, 4.38, 6.91], [-5.68, 5.46, 7.97], [-5.68, 3.28, 8.54], [-5.68, 5.47, 10.23], [-5.68, -3.28, 10.79], [-3.79, 4.37, 11.85], [-3.79, 6.56, 13.2], [-3.79, 4.37, 14.25], [-5.68, 5.46, 14.81], [-3.79, 4.37, 16.52], [-5.68, 5.46, 17.08], [-5.68, 3.28, 18.13], [-5.67, 5.46, 19.49], [-5.69, -3.28, 20.54], [-3.77, 4.38, 21.1], [-3.77, 6.58, 22.79], [-3.77, 4.37, 23.36], [-5.68, 5.46, 24.27], [-7.57, 4.38, 6.91], [-7.57, -4.37, 7.97], [-9.46, 3.28, 8.54], [-7.57, -4.37, 10.23], [-1.89, 3.28, 10.79], [-7.57, 4.37, 11.85], [-5.68, -3.28, 13.2], [-7.57, 4.37, 14.25], [-7.57, -4.37, 14.81], [-7.57, 4.37, 16.52], [-7.57, -4.37, 17.08], [-9.47, 3.28, 18.13], [-7.57, -4.37, 19.49], [-1.89, 3.28, 20.54], [-7.56, 4.36, 21.09], [-5.72, -3.3, 22.79], [-7.53, 4.35, 23.34], [-7.62, -4.31, 24.57], [-7.57, -2.18, 6.91], [-1.89, 5.46, 7.97], [-1.89, 3.28, 8.54], [-1.89, 5.47, 10.23], [-3.79, 6.56, 10.79], [-7.57, -2.19, 11.85], [-7.57, 0.0, 13.2], [-7.57, -2.19, 14.25], [-1.89, 5.46, 14.81], [-7.57, -2.19, 16.52], [-1.89, 5.46, 17.08], [-1.89, 3.28, 18.13], [-1.9, 5.48, 19.49], [-3.78, 6.56, 20.55], [-7.57, -2.17, 21.08], [-7.58, 0.01, 22.76], [-7.57, -2.15, 23.33], [-1.88, 5.47, 24.36], [-1.89, 7.65, 6.91], [-1.89, -1.09, 7.97], [-3.78, 6.56, 8.54], [-1.89, -1.09, 10.23], [-3.79, 0.0, 10.79], [-1.89, 7.65, 11.85], [-1.89, 9.84, 13.2], [-1.89, 7.65, 14.25], [-1.89, -1.09, 14.81], [-1.89, 7.65, 16.52], [-1.89, -1.09, 17.08], [-3.79, 6.56, 18.13], [-1.9, -1.1, 19.49], [-3.78, -0.01, 20.53], [-1.89, 7.68, 21.1], [-7.58, -6.51, 22.81], [-1.88, 7.67, 23.36], [-1.85, -1.1, 24.42], [-1.77, 2.23, 37.83], [-6.55, -3.29, 37.57], [-6.84, 4.54, 37.91], [-7.26, -6.11, 37.39], [-6.66, 3.06, 35.95], [-1.54, 1.15, 35.39], [-8.93, 1.94, 35.69], [-6.37, -4.65, 35.12], [-4.85, 3.35, 33.8], [-7.83, 3.1, 33.37], [-0.49, 2.28, 33.37], [-6.63, 5.71, 32.99], [-0.34, 0.6, 31.58], [-6.75, -3.28, 31.18], [-6.48, 3.99, 31.23], [-2.23, 2.98, 30.78], [-6.21, -5.28, 29.46], [-1.73, 0.87, 29.11], [-1.78, 8.98, 28.92], [-8.11, -3.25, 28.44], [-5.36, -3.86, 27.2], [-7.84, 3.19, 26.98], [-7.63, -4.81, 26.65], [-5.18, 3.95, 26.75], [-5.56, 6.6, 37.83], [-2.76, 7.64, 37.57], [-1.16, 5.64, 37.91], [-3.48, 4.82, 37.39], [-0.98, 4.15, 35.95], [-5.32, 5.53, 35.39], [-3.25, 3.03, 35.69], [-2.58, 6.28, 35.12], [-6.74, -2.12, 33.8], [-2.15, 4.19, 33.37], [-4.28, 6.65, 33.37], [-8.52, 0.24, 32.99], [-4.13, 4.97, 31.58], [-2.97, 7.58, 31.3], [-8.45, -1.46, 31.25], [-3.99, -2.51, 30.85], [-2.46, 5.6, 29.47], [-5.32, 5.27, 29.15], [-3.38, 3.27, 28.58], [-3.98, 7.83, 28.77], [-1.42, 7.2, 27.29], [-2.43, 4.72, 26.85], [-4.51, 6.3, 26.89], [-6.88, -1.43, 26.82], [-7.45, 1.14, 37.83], [-4.65, 2.18, 37.57], [-3.06, 0.17, 37.91], [-5.37, -0.64, 37.39], [-2.87, -1.31, 35.95], [-7.21, 0.06, 35.39], [-5.14, -2.43, 35.69], [-4.48, 0.82, 35.12], [-2.96, 8.81, 33.8], [-4.05, -1.27, 33.37], [-6.17, 1.19, 33.37], [-2.85, 1.33, 32.99], [-6.02, -0.49, 31.58], [-4.85, 2.08, 31.33], [-2.71, -0.33, 31.2], [-7.9, 1.88, 30.83], [-4.44, 0.04, 29.47], [-7.3, -0.2, 29.21], [-5.68, -2.19, 29.03], [-5.93, 2.44, 28.9], [-3.92, 1.31, 27.15], [-4.06, -1.45, 27.01], [-6.45, 0.98, 26.94], [-1.55, -0.14, 26.66]], "largest_force_eV_per_A": 0.051}, "notes_on_the_results": {"warnings": ["In the joined cell, through much of the slab of Pt₃Ge, some distances between neighbours have changed by about 0.4 Å beyond any strain, so it may no longer have the structure that is named."]}, "run_times": ["structure search with the learned potential PET-MAD and D3 (198 atoms): 310 s on 16 vCPUs (Intel Xeon).", "r²SCAN+rVV10 potentials and edges of a bulk crystal in our DFT code (6 atoms): 11 s on 16 vCPUs (AMD EPYC).", "HSE06 band edges of a bulk crystal in our DFT code (6 atoms): 9 s on 16 vCPUs (AMD EPYC).", "r²SCAN+rVV10 relaxation of a slab in our DFT code, 3 runs (72 to 198 atoms): 150 to 774 s each on 16 vCPUs (Intel Xeon).", "r²SCAN+rVV10 single point of a slab in our DFT code (198 atoms): 402 s on 60 vCPUs (Intel Xeon).", "r²SCAN+rVV10 single point of a slab in our DFT code, 2 runs (72 to 126 atoms): 143 to 158 s each on 16 vCPUs (Intel Xeon)."]}